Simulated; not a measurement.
{"series": "On surfaces of HfF₄, a metal atom takes 1 py", "what_changes": "the face or the site", "about": "These values are gathered from the members' own records, and the series may have further members that aren't given here. A pair of members is compared in the methods that have both. The methods disagree on it if two put it in opposite orders, each by more than any stated margin, and it's otherwise too close to tell if one is within that margin. Signs are counted likewise. A percentage is null where the mean size is within the margin. Agreement between methods doesn't show that they're right.", "quantities": [{"quantity": "the energy to take up the last ligand, in eV", "methods_and_checks": ["A model of a step in thermal atomic layer etching. Materials and reagents are varied systematically, so this pair needn't be a known or workable etch. Each value is the energy of its equation's right side less the left, so a large positive one is a very unfavourable step. What isn't in square brackets is a gas. Each gas is the one written molecule, though some would condense or form dimers, as those of Al and Ga do strongly. Plane-wave PAW DFT, with no zero-point terms. Learned potentials proposed the structures, r²SCAN+rVV10 converged them, and any other method is a single point on those. RPBE has no dispersion term, so can put a state that dispersion binds, as it does a large adsorbed molecule, far too high. This sort of step hasn't been checked against measurements on surfaces. With two or more ligands on the atom, one search alone can miss a far lower form. "], "members": [{"member": "HfF₄(100)", "note": "[surface] + pyridine → [Hf with 1 py]. py is pyridine.", "r²SCAN+rVV10": -1.93, "HSE06-D3(BJ)": -1.81, "rev-vdW-DF2": -1.66, "RPBE": -0.56, "ωB97M-V": -1.93}, {"member": "HfF₄(100) with one added HfF₄ unit", "note": "[surface] + pyridine → [Hf with 1 py]. It starts from a rebuilt surface, 0.09 eV below the prepared one in r²SCAN+rVV10, in which the Hf atom has 6 F as neighbours. HSE06-D3(BJ), rev-vdW-DF2 and above all RPBE put the prepared surface below the rebuilt one, which shifts their values wherever only one side is rebuilt. With 1 py, 1 of the surface's own F has gone to a new site, and that state's energy includes this, on which the methods can differ much. py is pyridine.", "r²SCAN+rVV10": -1.74, "HSE06-D3(BJ)": -1.78, "rev-vdW-DF2": -1.64, "ωB97M-V": -1.66}, {"member": "amorphous HfF₄", "note": "[surface] + pyridine → [Hf with 1 py]. py is pyridine. Its own record lists a doubt.", "r²SCAN+rVV10": -1.85, "HSE06-D3(BJ)": -1.77, "rev-vdW-DF2": -1.61, "RPBE": -0.75, "ωB97M-V": -1.84}]}, {"quantity": "the energy for the atom to leave with its ligands, in eV", "methods_and_checks": ["A model of a step in thermal atomic layer etching. Materials and reagents are varied systematically, so this pair needn't be a known or workable etch. Each value is the energy of its equation's right side less the left, so a large positive one is a very unfavourable step. What isn't in square brackets is a gas. Each gas is the one written molecule, though some would condense or form dimers, as those of Al and Ga do strongly. Plane-wave PAW DFT, with no zero-point terms. Learned potentials proposed the structures, r²SCAN+rVV10 converged them, and any other method is a single point on those. RPBE has no dispersion term, so can put a state that dispersion binds, as it does a large adsorbed molecule, far too high. This sort of step hasn't been checked against measurements on surfaces. With two or more ligands on the atom, one search alone can miss a far lower form. "], "members": [{"member": "HfF₄(100)", "note": "[Hf with 1 py] → [vacancy] + HfF₄(py).", "r²SCAN+rVV10": 4.37, "HSE06-D3(BJ)": 3.92, "rev-vdW-DF2": 3.29, "RPBE": 0.67, "ωB97M-V": 4.43}, {"member": "HfF₄(100) with one added HfF₄ unit", "note": "[Hf with 1 py] → [vacancy] + HfF₄(py). It starts from a rebuilt surface, 0.09 eV below the prepared one in r²SCAN+rVV10, in which the Hf atom has 6 F as neighbours. HSE06-D3(BJ), rev-vdW-DF2 and above all RPBE put the prepared surface below the rebuilt one, which shifts their values wherever only one side is rebuilt. With 1 py, 1 of the surface's own F has gone to a new site, and that state's energy includes this, on which the methods can differ much.", "r²SCAN+rVV10": 2.75, "HSE06-D3(BJ)": 2.27, "rev-vdW-DF2": 1.85, "RPBE": -0.39, "ωB97M-V": 2.74}, {"member": "amorphous HfF₄", "note": "[Hf with 1 py] → [vacancy] + HfF₄(py). Its own record lists a doubt.", "r²SCAN+rVV10": 3.65, "HSE06-D3(BJ)": 3.37, "rev-vdW-DF2": 2.78, "ωB97M-V": 3.71}]}, {"quantity": "the energy of the whole removal from this site, in eV", "methods_and_checks": ["A model of a step in thermal atomic layer etching. Materials and reagents are varied systematically, so this pair needn't be a known or workable etch. Each value is the energy of its equation's right side less the left, so a large positive one is a very unfavourable step. What isn't in square brackets is a gas. Each gas is the one written molecule, though some would condense or form dimers, as those of Al and Ga do strongly. Plane-wave PAW DFT, with no zero-point terms. Learned potentials proposed the structures, r²SCAN+rVV10 converged them, and any other method is a single point on those. RPBE has no dispersion term, so can put a state that dispersion binds, as it does a large adsorbed molecule, far too high. This sort of step hasn't been checked against measurements on surfaces. With two or more ligands on the atom, one search alone can miss a far lower form. "], "members": [{"member": "HfF₄(100)", "note": "[surface] + pyridine → [vacancy] + HfF₄(py).", "r²SCAN+rVV10": 2.45, "HSE06-D3(BJ)": 2.11, "rev-vdW-DF2": 1.63, "RPBE": 0.11, "ωB97M-V": 2.5}, {"member": "HfF₄(100) with one added HfF₄ unit", "note": "[surface] + pyridine → [vacancy] + HfF₄(py). It starts from a rebuilt surface, 0.09 eV below the prepared one in r²SCAN+rVV10, in which the Hf atom has 6 F as neighbours. HSE06-D3(BJ), rev-vdW-DF2 and above all RPBE put the prepared surface below the rebuilt one, which shifts their values wherever only one side is rebuilt.", "r²SCAN+rVV10": 1.01, "ωB97M-V": 1.08}, {"member": "amorphous HfF₄", "note": "[surface] + pyridine → [vacancy] + HfF₄(py). Its own record lists a doubt.", "r²SCAN+rVV10": 1.8, "HSE06-D3(BJ)": 1.6, "rev-vdW-DF2": 1.17, "RPBE": 0.02, "ωB97M-V": 1.87}]}]}